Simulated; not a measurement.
{"series": "Local modes of Be_Ga–Cl_O in β-Ga₂O₃, by charge", "what_changes": "the charge", "about": "These values are gathered from the members' own records, and the series may have further members that aren't given here. A pair of members is compared in the methods that have both. The methods disagree on it if two put it in opposite orders, each by more than any stated margin, and it's otherwise too close to tell if one is within that margin. Signs are counted likewise. A percentage is null where the mean size is within the margin. Agreement between methods doesn't show that they're right.", "quantities": [{"quantity": "the harmonic wavenumber of the highest local vibrational mode of the defect's light atoms and their neighbours, in cm⁻¹", "methods_and_checks": ["Plane-wave PAW DFT in VASP, by finite displacements, in cells of 64 to 224 sites. Each method relaxes the defect itself, on one fixed lattice. A mode counts as local only outside the host's phonon bands, so a defect with none may still vibrate faster than one whose mode lies in a gap between them. Another method's value is for the mode that is highest in r²SCAN, though it may not be that method's own highest. It's r²SCAN's value times their ratio, which may be from a smaller cell or fewer k-points. A small v is a vacancy. For modes of heavier atoms, r²SCAN passed a check against 45 measured lines in semiconductors, with none in an oxide. It found no mode for one. Its harmonic values of the rest were 2.0% off on average and 9% at worst, and its changes between defects in one host were 8% off, with the right sign in 269 of the 270 that were over 3%. HSE06 was about 2% off, and PBEsol and RPBE 3 to 4% too low."], "members": [{"member": "0", "note": "In r²SCAN it lies 7% above the host's phonon bands. The light atom with the largest share is Be (65%), which is nearest to O at 1.59 Å and O at 1.59 Å.", "r²SCAN": 866.0, "HSE06": 872.0, "PBEsol": 863.0, "RPBE": 884.0}, {"member": "+2", "note": "In r²SCAN it lies 10% above the host's phonon bands. The light atom with the largest share is Be (66%), which is nearest to O at 1.57 Å and O at 1.58 Å. Its spin is undecided.", "r²SCAN": 890.0, "HSE06": 896.0, "PBEsol": 886.0, "RPBE": 908.0}], "agreement": {"margin": 10.0, "all methods": {"on_each_member's_sign": {"agree": 2, "disagree": 0}, "on_each_pair's_order": {"agree": 1, "disagree": 0}}, "HSE06 against r²SCAN": {"on_each_member's_sign": {"agree": 2, "disagree": 0}, "on_each_pair's_order": {"agree": 1, "disagree": 0}, "mean_difference": 6.0, "mean_absolute_difference_as_percent_of_the_mean_size": 0.7, "mean_absolute_difference_in_changes_between_members_as_percent_of_their_mean_size": 0.0}, "PBEsol against r²SCAN": {"on_each_member's_sign": {"agree": 2, "disagree": 0}, "on_each_pair's_order": {"agree": 1, "disagree": 0}, "mean_difference": -3.5, "mean_absolute_difference_as_percent_of_the_mean_size": 0.4, "mean_absolute_difference_in_changes_between_members_as_percent_of_their_mean_size": 4.2}, "RPBE against r²SCAN": {"on_each_member's_sign": {"agree": 2, "disagree": 0}, "on_each_pair's_order": {"agree": 1, "disagree": 0}, "mean_difference": 18.0, "mean_absolute_difference_as_percent_of_the_mean_size": 2.1, "mean_absolute_difference_in_changes_between_members_as_percent_of_their_mean_size": 0.0}}}]}